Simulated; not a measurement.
{"material": "P-31c Ti₆O(0001) on P4₂/nmc HfO₂(001)", "family": "metals on semiconductors and insulators", "design": {"substrate": "HfO2 P4_2/nmc", "film": "Ti6O", "fit": 1}, "method": "One abrupt interface between two stoichiometric slabs in vacuum, at 0 K, with the film strained to the substrate. Indices are on the axes of each space group's standard setting. Each crystal was relaxed beforehand in r²SCAN+rVV10 in VASP. The learned potential PET-MAD ranked its faces and endings, and with D3 chose the arrangement, and but for magnetic metals and some other magnets set the film's thinning and inner displacements and each slab's far face, which DFT holds as they are. r²SCAN+rVV10 in our DFT code (PAW, 480 eV, dipole correction) relaxed up to 6 Å on each side of the interface, and the same atoms of each slab alone, for up to three pairs of endings. The values are those of the pair with the highest work of separation less the cost of its two cuts, which is the potential's less what the bare slabs gain in DFT. Band edges are those of the unstrained bulk crystals in HSE06, plus any spin–orbit shift from r²SCAN in VASP, lined up by the atoms' potentials in each slab's middle, and followed to the interface along any field there.", "check_against_measurements": {"summary": "The barriers were compared with published measurements on 249 pairs, whatever face was measured and with a pair's two barriers related by its measured gap, and were 0.45 eV off for electrons and 0.53 for holes (root mean square), with the largest misses on wide gaps. Their differences between two substrates under one metal beat predicting none, though for electrons only narrowly without the gaps of over 5 eV, but those between two metals on one substrate didn't: they were 0.44 eV off against 0.38, though 70% of those measured at 0.2 eV or more had the right sign. The works were compared with those of 62 pairs, mostly from liquid drops on ceramics or glass and then raised by 28% (the median by which the solid metals' calculated surface energies exceed their liquids' measured surface tensions), and were 0.76 J/m² too high on average, most of all on nitrides, SiC and diamond, and their differences were worse than predicting none (1.04 against 0.54 J/m²). The dipole is unchecked. Where two metals' barriers were calculated to differ by 0.65 eV or more, the measured difference was typically a third of that, so a ranking of metals is the calculation's, and may not hold in real contacts. The 25 electron barriers that were calculated at 0.6 eV or less, with 1.5 eV or more for holes, were 0.5 eV too low on average. About a fifth of the library was added after this comparison: most of its magnets, ordered alloys and semimetals, every crystal of over 24 atoms, and those with Pr, Nd or a noble gas. Eleven electron barriers with those metals, seven of them Cr's, were then 0.77 eV off, or 0.43 without Cr on BN, which was 2.2 eV too low. Three more were stopped unfinished.", "properties": {"electron barrier": {"bar": "missed, with an error in a change of substrate of 0.63 eV, against a bar of 0.40 and 1.31 for predicting no change", "least_change_taken_as_resolved": "0.65 eV"}, "hole barrier": {"bar": "missed, with an error in a change of substrate of 0.80 eV, against a bar of 0.40 and 1.71 for predicting no change", "least_change_taken_as_resolved": "0.8 eV"}}, "failed": {"a barrier's change between two metals on one substrate": "an error of 0.44 eV, against a bar of 0.40 and 0.38 for predicting no change", "work of separation": "an error in a change of 1.04 J/m², against a bar of 0.45 and 0.54 for predicting no change"}}, "known_limit": "Against measurements of liquid metals on crystals with a gap, this method's works of separation did worse than predicting no change. They are those of ideal, clean faces, and can be many times the measured ones, above all on diamond, SiC and nitrides.", "warnings": ["Nothing tests how far the two crystals would react in time, or whether this interface could be grown. Other faces, endings or oxygen contents can give very different values."], "caution": "Some of these results are doubtful; see the notes after them.", "substrate": {"formula": "HfO2", "space_group": "P4_2/nmc", "lattice_lengths_A": [3.564, 3.564, 5.152], "face": "(001)", "cells_in_the_ending": 1, "outer_planes_before_relaxing": "O, Hf at 1.0 Å, O at 2.1 Å, O at 2.6 Å", "on_the_relaxed_bare_face": "each element's outermost atom lies at a depth of 0.0 Å for O and 0.9 Å for Hf", "hse06_gap_eV": 6.3, "r2scan_rvv10_gap_without_spin_orbit_coupling_eV": 5.16, "spin_orbit_coupling_included": true, "bare_ionisation_energy_eV": 9.07, "bare_electron_affinity_eV": 2.77}, "film": {"formula": "Ti6O", "space_group": "P-31c", "lattice_lengths_A": [5.097, 5.097, 9.437], "face": "(0001)", "cells_in_the_ending": 1, "outer_planes_before_relaxing": "Ti₃, Ti₃ at 2.2 Å", "on_the_relaxed_bare_face": "each element's outermost atom lies at a depth of 0.0 Å for Ti and 3.5 Å for O", "note": "The lattice lengths are the unstrained crystal's, and the bare levels the strained film's.", "bare_work_function_eV": 4.83}, "fit": "3 cells of Ti₆O(0001) on 5 of HfO₂(001), with [11-20] along [110], in 63.5 Å² and 168 atoms; the film is strained by −1.1% and −4.8% in the plane and +1.5% along its normal", "values": {"electron_barrier_eV": 1.1, "hole_barrier_eV": 5.21, "work_of_separation_J_per_m2": 3.22, "shortest_distance_across_A": 2.07, "interface_dipole_eV": 0.96}, "standard_errors": {"work_of_separation_J_per_m2": 0.07, "electron_barrier_eV": 0.16, "hole_barrier_eV": 0.16, "interface_dipole_eV": 0.17, "shortest_distance_across_A": 0.03}, "definitions": {"electron_barrier_eV": "The substrate's conduction edge less the Fermi level.", "hole_barrier_eV": "The Fermi level less the substrate's valence edge.", "work_of_separation_J_per_m2": "The energy to part the interface into two relaxed slabs, with the film still strained.", "shortest_distance_across_A": "The shortest distance between an atom of the substrate and one of the film.", "interface_dipole_eV": "How far joining raises the film's levels against the substrate's, from where a common vacuum level puts them.", "standard_errors": "Rough allowances for tied endings, a field in a slab, charge in r²SCAN's bands or a semimetal's gap on the k-mesh. They aren't statistical, and leave out the method's own error."}, "search": ["the learned potential PET-MAD, with D3's dispersion, relaxed 32 placings of 2 pairs of endings, and has a work of separation of 3.50 J/m² for this one", "HfO₂ ends, before relaxing and in one cell of its face, in O, Hf at 1.0 Å, O at 2.1 Å, O at 2.6 Å", "Ti₆O ends, before relaxing and in one cell of its face, in Ti₃, Ti₃ at 2.2 Å"], "other_endings": ["in the same DFT with Ti₆O ending in O, Ti₃ at 1.2 Å, which ranks 0.17 J/m² behind: electron barrier 0.78 eV, hole barrier 5.53 eV, dipole +0.63 eV and work of separation 3.09 J/m², with a bare work function of 4.17 eV for Ti₆O and O–Hf nearest across (its joined cell's furthest atom, of O, moved 2.66 Å; less sure, for a rearranged joined cell and the start of a reaction or of mixing)", "another pair of endings ties with the first, in this ranking or in the potential's alone, so its values could have come first"], "bonding": "shortest distance across 2.07 Å (Ti–O, the film's atom first); contacts within 1.17 times their covalent radii and 0.7 Å of both atoms' shortest: Ti–O 23.6 per nm² at 2.07–2.32 Å, Ti–Hf 1.6 per nm² at 2.93 Å", "structure": {"cell_A": [[3.564, 3.564, 0.0], [-10.693, 7.128, 0.0], [0.0, 0.0, 46.08]], "symbols": "O Hf O O Hf O O Hf O O Hf O O Hf O O Hf O O Hf O O Hf O O Hf O O Hf O O Hf O O Hf O O Hf O O Hf O O Hf O O Hf O O Hf O O Hf O O Hf O O Hf O O Hf O O Hf O O Hf O O Hf O O Hf O O Hf O O Hf O O Hf O O Hf O O Hf O O Hf O O Hf O O Hf O O Hf O O Hf O O Ti Ti Ti Ti Ti Ti O Ti Ti Ti Ti Ti Ti O Ti Ti Ti Ti Ti Ti O Ti Ti Ti Ti Ti Ti O Ti Ti Ti Ti Ti Ti O Ti Ti Ti Ti Ti Ti O Ti Ti Ti Ti Ti Ti O Ti Ti Ti Ti Ti Ti O Ti Ti Ti Ti Ti Ti", "substrate_atoms": 105, "positions_from_the_learned_potential_A": [[-5.37, 7.14, 7.14], [-5.37, 8.92, 8.08], [-7.15, 8.92, 9.02], [-5.37, 7.14, 9.75], [-7.15, 7.13, 10.72], [-7.13, 8.91, 11.72], [-5.34, 7.13, 12.32], [-5.35, 8.91, 13.33], [-7.13, 8.91, 14.37], [-5.35, 7.13, 14.87], [-7.13, 7.13, 15.91], [-7.13, 8.91, 16.94], [-5.35, 7.13, 17.44], [-5.35, 8.91, 18.48], [-7.13, 8.9, 19.62], [-5.35, 7.12, 20.0], [-7.11, 7.18, 21.06], [-7.0, 9.03, 22.27], [-5.3, 7.14, 22.54], [-5.21, 8.94, 23.49], [2.74, 3.33, 24.81], [-1.81, 3.57, 7.14], [-1.8, 5.35, 8.08], [-3.59, 5.36, 9.02], [-1.8, 3.57, 9.75], [-3.59, 3.56, 10.72], [-3.57, 5.35, 11.72], [-1.78, 3.56, 12.32], [-1.78, 5.35, 13.33], [-3.56, 5.35, 14.37], [-1.78, 3.56, 14.87], [-3.56, 3.56, 15.91], [-3.56, 5.35, 16.94], [-1.78, 3.56, 17.44], [-1.78, 5.35, 18.48], [-3.56, 5.37, 19.6], [-1.8, 3.55, 20.05], [-3.59, 3.54, 21.0], [-3.5, 5.27, 22.2], [-1.56, 3.59, 22.64], [-1.75, 5.41, 23.53], [-3.86, 6.25, 24.73], [-1.81, 7.14, 7.14], [-5.37, 5.35, 8.08], [-7.15, 5.36, 9.02], [-1.8, 7.14, 9.75], [-3.59, 7.13, 10.72], [-7.13, 5.35, 11.72], [-5.34, 3.56, 12.32], [-5.35, 5.35, 13.33], [-7.13, 5.35, 14.37], [-5.35, 3.56, 14.87], [-3.56, 7.13, 15.91], [-7.13, 5.35, 16.94], [-5.35, 3.56, 17.44], [-5.35, 5.35, 18.48], [-7.13, 5.33, 19.59], [-5.32, 3.57, 19.93], [-3.54, 7.13, 20.98], [-7.06, 5.34, 22.14], [-1.84, 7.12, 22.37], [-5.28, 5.29, 23.44], [-6.84, 5.64, 24.79], [-8.94, 7.14, 7.14], [1.76, 1.79, 8.08], [-0.02, 1.79, 9.02], [-8.93, 7.14, 9.75], [3.54, 3.56, 10.72], [-0.0, 1.78, 11.72], [-8.91, 7.13, 12.32], [1.78, 1.78, 13.33], [0.0, 1.78, 14.37], [-8.91, 7.13, 14.87], [0.0, 0.0, 15.91], [0.0, 1.78, 16.94], [-8.91, 7.13, 17.44], [1.78, 1.78, 18.48], [0.0, 1.82, 19.6], [-8.91, 7.14, 20.05], [3.53, 3.58, 21.0], [0.1, 1.71, 22.18], [-8.66, 7.19, 22.64], [1.83, 1.86, 23.56], [0.05, 2.38, 24.76], [1.76, 3.57, 7.14], [-1.8, 1.79, 8.08], [-0.02, 5.36, 9.02], [1.76, 3.57, 9.75], [-0.02, 3.56, 10.72], [-0.0, 5.35, 11.72], [1.78, 3.56, 12.32], [-1.78, 1.78, 13.33], [0.0, 5.35, 14.37], [1.78, 3.56, 14.87], [0.0, 3.56, 15.91], [0.0, 5.35, 16.94], [1.78, 3.56, 17.44], [-1.78, 1.78, 18.48], [-0.0, 5.31, 19.64], [1.8, 3.57, 19.96], [0.02, 3.57, 21.07], [0.07, 5.46, 22.31], [1.73, 3.61, 22.44], [-1.66, 1.77, 23.54], [-4.73, 3.6, 24.81], [-2.0, 4.37, 38.94], [-0.44, 3.97, 37.89], [-2.39, 5.94, 37.91], [-3.15, 3.22, 37.93], [-0.74, 5.63, 35.67], [1.24, 3.64, 35.66], [-1.56, 2.82, 35.62], [0.81, 5.2, 34.41], [-3.2, 3.17, 33.15], [-1.19, 1.2, 33.16], [-0.39, 4.01, 33.2], [-1.51, 2.88, 30.92], [-3.51, 4.89, 30.9], [-0.77, 5.62, 30.86], [-1.95, 4.44, 29.66], [-0.38, 3.99, 28.44], [-2.39, 5.95, 28.34], [-3.14, 3.23, 28.49], [-0.55, 5.69, 26.21], [1.17, 3.62, 26.08], [-1.47, 3.03, 26.2], [2.75, 3.18, 38.94], [-6.38, 9.91, 37.89], [-1.21, 1.19, 37.91], [1.61, 2.03, 37.93], [0.44, 0.87, 35.67], [-8.26, 6.01, 35.66], [-7.5, 8.76, 35.62], [-8.69, 7.57, 34.41], [1.55, 1.99, 33.15], [-7.14, 7.14, 33.16], [-6.33, 9.96, 33.2], [-7.45, 8.82, 30.9], [1.25, 3.68, 30.89], [0.43, 0.88, 30.85], [2.79, 3.24, 29.63], [-6.32, 9.97, 28.44], [-1.21, 1.23, 28.34], [1.62, 2.04, 28.37], [0.41, 0.83, 26.08], [-8.22, 6.13, 26.25], [-7.34, 8.88, 26.15], [-6.75, 5.55, 38.94], [-5.19, 5.15, 37.89], [-7.15, 7.13, 37.91], [-4.34, 7.97, 37.93], [-5.5, 6.81, 35.67], [-3.51, 4.82, 35.66], [-2.75, 7.58, 35.62], [-3.94, 6.38, 34.41], [-4.39, 7.93, 33.15], [-2.38, 5.95, 33.16], [-5.14, 5.2, 33.2], [-2.68, 7.64, 30.9], [-8.26, 6.05, 30.89], [-5.5, 6.8, 30.84], [-6.69, 5.6, 29.62], [-5.17, 5.15, 28.31], [-7.09, 7.2, 28.42], [-4.33, 7.97, 28.41], [-5.53, 6.81, 26.1], [-3.54, 4.76, 26.09], [-2.81, 7.52, 26.05]], "relaxed_positions_A": [[-5.37, 7.14, 7.14], [-5.37, 8.92, 8.08], [-7.15, 8.92, 9.02], [-5.37, 7.14, 9.75], [-7.15, 7.13, 10.72], [-7.13, 8.91, 11.72], [-5.34, 7.13, 12.32], [-5.35, 8.91, 13.33], [-7.13, 8.91, 14.37], [-5.35, 7.13, 14.87], [-7.13, 7.13, 15.91], [-7.13, 8.91, 16.94], [-5.35, 7.13, 17.44], [-5.35, 8.91, 18.48], [-7.12, 8.93, 19.57], [-5.41, 7.05, 20.01], [-7.11, 7.27, 21.14], [-7.02, 9.06, 22.23], [-5.29, 7.19, 22.56], [-5.2, 9.01, 23.51], [2.78, 3.34, 24.78], [-1.81, 3.57, 7.14], [-1.8, 5.35, 8.08], [-3.59, 5.36, 9.02], [-1.8, 3.57, 9.75], [-3.59, 3.56, 10.72], [-3.57, 5.35, 11.72], [-1.78, 3.56, 12.32], [-1.78, 5.35, 13.33], [-3.56, 5.35, 14.37], [-1.78, 3.56, 14.87], [-3.56, 3.56, 15.91], [-3.56, 5.35, 16.94], [-1.78, 3.56, 17.44], [-1.78, 5.35, 18.48], [-3.55, 5.37, 19.53], [-1.78, 3.54, 20.04], [-3.58, 3.57, 21.03], [-3.55, 5.29, 22.12], [-1.62, 3.63, 22.63], [-1.82, 5.45, 23.6], [-3.79, 6.22, 24.65], [-1.81, 7.14, 7.14], [-5.37, 5.35, 8.08], [-7.15, 5.36, 9.02], [-1.8, 7.14, 9.75], [-3.59, 7.13, 10.72], [-7.13, 5.35, 11.72], [-5.34, 3.56, 12.32], [-5.35, 5.35, 13.33], [-7.13, 5.35, 14.37], [-5.35, 3.56, 14.87], [-3.56, 7.13, 15.91], [-7.13, 5.35, 16.94], [-5.35, 3.56, 17.44], [-5.35, 5.35, 18.48], [-7.15, 5.19, 19.49], [-5.3, 3.55, 19.93], [-3.56, 7.16, 20.99], [-7.08, 5.41, 22.07], [-1.9, 7.14, 22.37], [-5.28, 5.3, 23.46], [-6.87, 5.59, 24.74], [-8.94, 7.14, 7.14], [1.76, 1.79, 8.08], [-0.02, 1.79, 9.02], [-8.93, 7.14, 9.75], [3.54, 3.56, 10.72], [-0.0, 1.78, 11.72], [-8.91, 7.13, 12.32], [1.78, 1.78, 13.33], [0.0, 1.78, 14.37], [-8.91, 7.13, 14.87], [0.0, 0.0, 15.91], [0.0, 1.78, 16.94], [-8.91, 7.13, 17.44], [1.78, 1.78, 18.48], [-0.0, 1.72, 19.51], [-8.86, 7.11, 20.04], [3.54, 3.63, 21.01], [0.08, 1.8, 22.11], [-8.75, 7.25, 22.61], [1.81, 1.91, 23.59], [0.05, 2.38, 24.74], [1.76, 3.57, 7.14], [-1.8, 1.79, 8.08], [-0.02, 5.36, 9.02], [1.76, 3.57, 9.75], [-0.02, 3.56, 10.72], [-0.0, 5.35, 11.72], [1.78, 3.56, 12.32], [-1.78, 1.78, 13.33], [0.0, 5.35, 14.37], [1.78, 3.56, 14.87], [0.0, 3.56, 15.91], [0.0, 5.35, 16.94], [1.78, 3.56, 17.44], [-1.78, 1.78, 18.48], [0.0, 5.31, 19.58], [1.77, 3.53, 19.98], [0.01, 3.67, 21.15], [0.03, 5.49, 22.27], [1.74, 3.68, 22.45], [-1.68, 1.83, 23.59], [-4.72, 3.6, 24.77], [-1.97, 4.34, 38.97], [-0.41, 3.94, 37.92], [-2.36, 5.91, 37.94], [-3.12, 3.19, 37.96], [-0.71, 5.6, 35.7], [1.27, 3.61, 35.69], [-1.53, 2.8, 35.65], [0.84, 5.17, 34.45], [-3.17, 3.15, 33.18], [-1.16, 1.17, 33.19], [-0.36, 3.99, 33.23], [-1.47, 2.86, 30.95], [-3.48, 4.87, 30.94], [-0.74, 5.6, 30.9], [-1.92, 4.42, 29.68], [-0.34, 3.99, 28.45], [-2.37, 5.93, 28.33], [-3.1, 3.23, 28.5], [-0.51, 5.68, 26.21], [1.2, 3.62, 26.08], [-1.45, 3.03, 26.25], [2.79, 3.15, 38.97], [-6.35, 9.88, 37.92], [-1.17, 1.16, 37.94], [1.64, 2.0, 37.96], [0.48, 0.85, 35.7], [-8.23, 5.99, 35.69], [-7.47, 8.74, 35.65], [-8.66, 7.55, 34.45], [1.58, 1.96, 33.18], [-7.1, 7.11, 33.19], [-6.3, 9.93, 33.23], [-7.42, 8.8, 30.93], [1.27, 3.67, 30.93], [0.45, 0.85, 30.88], [2.81, 3.22, 29.66], [-6.31, 9.95, 28.43], [-1.2, 1.18, 28.34], [1.63, 2.01, 28.41], [0.45, 0.84, 26.1], [-8.21, 6.07, 26.27], [-7.37, 8.85, 26.17], [-6.72, 5.53, 38.97], [-5.16, 5.13, 37.92], [-7.12, 7.1, 37.94], [-4.3, 7.94, 37.96], [-5.46, 6.79, 35.7], [-3.48, 4.8, 35.69], [-2.72, 7.55, 35.65], [-3.91, 6.36, 34.45], [-4.36, 7.9, 33.18], [-2.35, 5.93, 33.19], [-5.11, 5.18, 33.23], [-2.64, 7.61, 30.93], [-8.23, 6.03, 30.92], [-5.48, 6.77, 30.87], [-6.67, 5.58, 29.64], [-5.15, 5.12, 28.32], [-7.06, 7.18, 28.41], [-4.3, 7.95, 28.41], [-5.49, 6.82, 26.11], [-3.51, 4.75, 26.11], [-2.76, 7.5, 26.05]], "largest_force_eV_per_A": 0.037}, "notes_on_the_results": {"warnings": ["The joined cell has rearranged, moving an atom of O in HfO₂ by 2.2 Å, and another search could end elsewhere."]}, "run_times": ["structure search with the learned potential PET-MAD and D3 (168 atoms): 465 s on 16 vCPUs (AMD EPYC).", "r²SCAN+rVV10 potentials and edges of a bulk crystal in our DFT code (6 atoms): 4 s on 16 vCPUs (AMD EPYC).", "HSE06 band edges of a bulk crystal in our DFT code (6 atoms): 7 s on 16 vCPUs (AMD EPYC).", "r²SCAN+rVV10 relaxation of a slab in our DFT code, 5 runs (63 to 168 atoms): 121 to 1,620 s each on 16 vCPUs (Intel Xeon).", "r²SCAN+rVV10 single point of a slab in our DFT code, 2 runs (168 atoms): 441 to 445 s each on 60 vCPUs (Intel Xeon).", "r²SCAN+rVV10 single point of a slab in our DFT code, 3 runs (63 to 105 atoms): 175 to 578 s each on 16 vCPUs (Intel Xeon)."]}